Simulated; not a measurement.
{"series": "added F, on bare cubic TaN(100)", "what_changes": "the coverage", "about": "These values are gathered from the members' own records, and the series may have further members that aren't given here. A pair of members is compared in the methods that have both. The methods disagree on it if two put it in opposite orders, each by more than any stated margin, and it's otherwise too close to tell if one is within that margin. Signs are counted likewise. A percentage is null where the mean size is within the margin. Agreement between methods doesn't show that they're right.", "quantities": [{"quantity": "the mean energy of 1/2 F₂(g) → F(surface), in eV", "methods_and_checks": ["r²SCAN+rVV10, on the lowest structures that a search on learned potentials and DFT's relaxations found. A mean or a change counts from the starting surface. RPBE and rev-vdW-DF2 are single points on the r²SCAN+rVV10 structures and lattice, and of those only rev-vdW-DF2 has dispersion. The cell keeps the untreated lattice, so a modified layer can be strained. Energies have no zero-point, thermal or spin–orbit terms, and none is a barrier. These values haven't been checked against measurements. "], "members": [{"member": "1.3 per nm², or 1/8 for each (1×1) cell of the unreconstructed face", "note": "The added atoms lie on the surface, and break none of its back bonds. Its own record lists a doubt.", "r²SCAN+rVV10": -4.95, "RPBE": -4.36, "rev-vdW-DF2": -4.61}, {"member": "2.6 per nm², or 1/4 for each (1×1) cell of the unreconstructed face", "note": "The added atoms lie on the surface, and break none of its back bonds. Its own record lists a doubt.", "r²SCAN+rVV10": -4.91, "RPBE": -4.32, "rev-vdW-DF2": -4.58}, {"member": "5.2 per nm², or 1/2 for each (1×1) cell of the unreconstructed face", "note": "The added atoms lie on the surface, and break none of its back bonds. Its own record lists a doubt.", "r²SCAN+rVV10": -4.87, "RPBE": -4.26, "rev-vdW-DF2": -4.53}, {"member": "7.8 per nm², or 3/4 for each (1×1) cell of the unreconstructed face", "note": "The added atoms lie on the surface, and break none of its back bonds. Its own record lists a doubt.", "r²SCAN+rVV10": -4.77, "RPBE": -4.16, "rev-vdW-DF2": -4.46}, {"member": "10.4 per nm², or 1 for each (1×1) cell of the unreconstructed face", "note": "The added atoms lie on the surface, and break none of its back bonds. Its own record lists a doubt.", "r²SCAN+rVV10": -4.71, "RPBE": -4.1, "rev-vdW-DF2": -4.41}, {"member": "15.6 per nm², or 3/2 for each (1×1) cell of the unreconstructed face", "note": "Back bonds broken in the cell: 16. Added atoms that lie beneath a neighbour: 8. Atoms other than H, N, O, S and halogens that lie over 1.2 Å from the starting places that they best match: 8 Ta (up to 4.1 Å; 8 lifted by over 1.5 Å, and at most 4.1). With so many moved, another matching of the atoms could give far fewer broken and new bonds. The added atoms have parted a group of 32 of its own atoms from the rest, so which atom came from where is unsure. Its own record lists a doubt.", "r²SCAN+rVV10": -4.68, "RPBE": -4.25, "rev-vdW-DF2": -4.33}, {"member": "20.8 per nm², or 2 for each (1×1) cell of the unreconstructed face", "note": "Back bonds broken in the cell: 20. Added atoms that lie beneath a neighbour: 8. Atoms other than H, N, O, S and halogens that lie over 1.2 Å from the starting places that they best match: 8 Ta (up to 6.5 Å; 8 lifted by over 1.5 Å, and at most 6.1). With so many moved, another matching of the atoms could give far fewer broken and new bonds. The added atoms have parted a group of 32 of its own atoms from the rest, so which atom came from where is unsure. Its own record lists a doubt.", "r²SCAN+rVV10": -4.64, "RPBE": -4.19, "rev-vdW-DF2": -4.31}], "agreement": {"margin": 0.03, "all methods": {"on_each_member's_sign": {"agree": 7, "disagree": 0}, "on_each_pair's_order": {"agree": 14, "disagree": 3, "too_close_to_tell": 4}}, "RPBE against r²SCAN+rVV10": {"on_each_member's_sign": {"agree": 7, "disagree": 0}, "on_each_pair's_order": {"agree": 16, "disagree": 2, "too_close_to_tell": 3}, "mean_difference": 0.556, "mean_absolute_difference_as_percent_of_the_mean_size": 11.6, "mean_absolute_difference_in_changes_between_members_as_percent_of_their_mean_size": 56.8}, "rev-vdW-DF2 against r²SCAN+rVV10": {"on_each_member's_sign": {"agree": 7, "disagree": 0}, "on_each_pair's_order": {"agree": 18, "disagree": 0, "too_close_to_tell": 3}, "mean_difference": 0.329, "mean_absolute_difference_as_percent_of_the_mean_size": 6.9, "mean_absolute_difference_in_changes_between_members_as_percent_of_their_mean_size": 14.2}}}, {"quantity": "the change of the work function, in eV", "methods_and_checks": [{"for": ["1.3 per nm², or 1/8 for each (1×1) cell of the unreconstructed face", "2.6 per nm², or 1/4 for each (1×1) cell of the unreconstructed face", "5.2 per nm², or 1/2 for each (1×1) cell of the unreconstructed face", "7.8 per nm², or 3/4 for each (1×1) cell of the unreconstructed face", "10.4 per nm², or 1 for each (1×1) cell of the unreconstructed face"], "about": "r²SCAN+rVV10, on the lowest structures that a search on learned potentials and DFT's relaxations found. A mean or a change counts from the starting surface. RPBE and rev-vdW-DF2 are single points on the r²SCAN+rVV10 structures and lattice, and of those only rev-vdW-DF2 has dispersion. The cell keeps the untreated lattice, so a modified layer can be strained. Energies have no zero-point, thermal or spin–orbit terms, and none is a barrier. These values haven't been checked against measurements. "}, {"for": ["15.6 per nm², or 3/2 for each (1×1) cell of the unreconstructed face", "20.8 per nm², or 2 for each (1×1) cell of the unreconstructed face"], "about": "r²SCAN+rVV10, on the lowest structures that a search on learned potentials and DFT's relaxations found. A mean or a change counts from the starting surface. RPBE and rev-vdW-DF2 are single points on the r²SCAN+rVV10 structures and lattice, and of those only rev-vdW-DF2 has dispersion. The cell keeps the untreated lattice, so a modified layer can be strained. Energies have no zero-point, thermal or spin–orbit terms, and none is a barrier. These values haven't been checked against measurements. A rebuilt layer's shift of levels depends on the structure that its search ended in, which all the methods share. In 76 such layers a second search moved it by a mean 22% (0.24 eV) in r²SCAN+rVV10, and by up to 2 eV, with a change of sign. It moved 78 plain overlayers' shifts by a mean 4%, and seven of those by 0.05 to 0.5 eV."}], "members": [{"member": "1.3 per nm², or 1/8 for each (1×1) cell of the unreconstructed face", "note": "Its own record lists a doubt.", "r²SCAN+rVV10": 0.63, "RPBE": 0.62, "rev-vdW-DF2": 0.59}, {"member": "2.6 per nm², or 1/4 for each (1×1) cell of the unreconstructed face", "note": "Its own record lists a doubt.", "r²SCAN+rVV10": 1.27, "RPBE": 1.24, "rev-vdW-DF2": 1.17}, {"member": "5.2 per nm², or 1/2 for each (1×1) cell of the unreconstructed face", "note": "Its own record lists a doubt.", "r²SCAN+rVV10": 2.34, "RPBE": 2.28, "rev-vdW-DF2": 2.14}, {"member": "7.8 per nm², or 3/4 for each (1×1) cell of the unreconstructed face", "note": "Its own record lists a doubt.", "r²SCAN+rVV10": 3.22, "RPBE": 3.11, "rev-vdW-DF2": 2.94}, {"member": "10.4 per nm², or 1 for each (1×1) cell of the unreconstructed face", "note": "Its own record lists a doubt.", "r²SCAN+rVV10": 3.99, "RPBE": 3.84, "rev-vdW-DF2": 3.63}, {"member": "15.6 per nm², or 3/2 for each (1×1) cell of the unreconstructed face", "note": "Its own record lists a doubt.", "r²SCAN+rVV10": 2.13, "RPBE": 2.09, "rev-vdW-DF2": 1.95}, {"member": "20.8 per nm², or 2 for each (1×1) cell of the unreconstructed face", "note": "Its own record lists a doubt.", "r²SCAN+rVV10": 2.72, "RPBE": 2.63, "rev-vdW-DF2": 2.43}], "agreement": {"margin": 0.03, "all methods": {"on_each_member's_sign": {"agree": 7, "disagree": 0}, "on_each_pair's_order": {"agree": 21, "disagree": 0}}, "RPBE against r²SCAN+rVV10": {"on_each_member's_sign": {"agree": 7, "disagree": 0}, "on_each_pair's_order": {"agree": 21, "disagree": 0}, "mean_difference": -0.07, "mean_absolute_difference_as_percent_of_the_mean_size": 3.0, "mean_absolute_difference_in_changes_between_members_as_percent_of_their_mean_size": 4.3}, "rev-vdW-DF2 against r²SCAN+rVV10": {"on_each_member's_sign": {"agree": 7, "disagree": 0}, "on_each_pair's_order": {"agree": 21, "disagree": 0}, "mean_difference": -0.207, "mean_absolute_difference_as_percent_of_the_mean_size": 8.9, "mean_absolute_difference_in_changes_between_members_as_percent_of_their_mean_size": 9.9}}}, {"quantity": "the energy to take off TaF(g), in eV", "methods_and_checks": ["r²SCAN+rVV10. Each value is one local removal from the lowest structure that a search found, with ligands from within 5 Å. What stays behind was only relaxed, so a value is an upper bound, and can jump by several eV between members with the atom that was within reach and how well its hole heals. All the methods share those structures, so their agreement doesn't make such a jump a trend in etching. None has been checked against a measurement. RPBE and rev-vdW-DF2 are single points on the r²SCAN+rVV10 structures and lattice, and of those only rev-vdW-DF2 has dispersion. The cell keeps the untreated lattice, so a modified layer can be strained. Energies have no zero-point, thermal or spin–orbit terms, and none is a barrier."], "members": [{"member": "1.3 per nm², or 1/8 for each (1×1) cell of the unreconstructed face", "note": "Bonds cut: 5 Ta–N. It had 1 of its 1 ligand already. Its own record lists a doubt.", "r²SCAN+rVV10": 8.6, "RPBE": 7.07, "rev-vdW-DF2": 8.4}, {"member": "2.6 per nm², or 1/4 for each (1×1) cell of the unreconstructed face", "note": "Bonds cut: 5 Ta–N. It had 1 of its 1 ligand already. Its own record lists a doubt.", "r²SCAN+rVV10": 8.45, "RPBE": 6.93, "rev-vdW-DF2": 8.26}, {"member": "5.2 per nm², or 1/2 for each (1×1) cell of the unreconstructed face", "note": "Bonds cut: 5 Ta–N. It had 1 of its 1 ligand already. Its own record lists a doubt.", "r²SCAN+rVV10": 8.16, "RPBE": 6.58, "rev-vdW-DF2": 7.96}, {"member": "7.8 per nm², or 3/4 for each (1×1) cell of the unreconstructed face", "note": "Bonds cut: 5 Ta–N. It had 1 of its 1 ligand already. Its own record lists a doubt.", "r²SCAN+rVV10": 8.0, "RPBE": 6.26, "rev-vdW-DF2": 7.76}, {"member": "10.4 per nm², or 1 for each (1×1) cell of the unreconstructed face", "note": "Bonds cut: 5 Ta–N. It had 1 of its 1 ligand already. Its own record lists a doubt.", "r²SCAN+rVV10": 7.9, "RPBE": 6.11, "rev-vdW-DF2": 7.75}, {"member": "15.6 per nm², or 3/2 for each (1×1) cell of the unreconstructed face", "note": "Bonds cut: 5 Ta–N and 1 Ta–F. It had none of its 1 ligand, and took 1 from other atoms. Its own record lists a doubt.", "r²SCAN+rVV10": 7.64, "RPBE": 5.95, "rev-vdW-DF2": 7.31}], "agreement": {"margin": 0.03, "all methods": {"on_each_member's_sign": {"agree": 6, "disagree": 0}, "on_each_pair's_order": {"agree": 14, "disagree": 0, "too_close_to_tell": 1}}, "RPBE against r²SCAN+rVV10": {"on_each_member's_sign": {"agree": 6, "disagree": 0}, "on_each_pair's_order": {"agree": 15, "disagree": 0}, "mean_difference": -1.64, "mean_absolute_difference_as_percent_of_the_mean_size": 20.2, "mean_absolute_difference_in_changes_between_members_as_percent_of_their_mean_size": 31.6}, "rev-vdW-DF2 against r²SCAN+rVV10": {"on_each_member's_sign": {"agree": 6, "disagree": 0}, "on_each_pair's_order": {"agree": 14, "disagree": 0, "too_close_to_tell": 1}, "mean_difference": -0.218, "mean_absolute_difference_as_percent_of_the_mean_size": 2.7, "mean_absolute_difference_in_changes_between_members_as_percent_of_their_mean_size": 15.9}}}, {"quantity": "the energy to take off TaF₅(g), in eV", "methods_and_checks": ["r²SCAN+rVV10. Each value is one local removal from the lowest structure that a search found, with ligands from within 5 Å. What stays behind was only relaxed, so a value is an upper bound, and can jump by several eV between members with the atom that was within reach and how well its hole heals. All the methods share those structures, so their agreement doesn't make such a jump a trend in etching. None has been checked against a measurement. RPBE and rev-vdW-DF2 are single points on the r²SCAN+rVV10 structures and lattice, and of those only rev-vdW-DF2 has dispersion. The cell keeps the untreated lattice, so a modified layer can be strained. Energies have no zero-point, thermal or spin–orbit terms, and none is a barrier."], "members": [{"member": "7.8 per nm², or 3/4 for each (1×1) cell of the unreconstructed face", "note": "Bonds cut: 5 Ta–N and 4 Ta–F. It had 1 of its 5 ligands, and took 4 from other atoms. Its own record lists a doubt.", "r²SCAN+rVV10": 4.65, "RPBE": 2.21, "rev-vdW-DF2": 4.07}, {"member": "10.4 per nm², or 1 for each (1×1) cell of the unreconstructed face", "note": "Bonds cut: 5 Ta–N and 4 Ta–F. It had 1 of its 5 ligands, and took 4 from other atoms. Its own record lists a doubt.", "r²SCAN+rVV10": 3.76, "RPBE": 1.36, "rev-vdW-DF2": 3.39}, {"member": "15.6 per nm², or 3/2 for each (1×1) cell of the unreconstructed face", "note": "Bonds cut: 7 Ta–F and 5 Ta–N. It had none of its 5 ligands, and took 5 from other atoms. With the rest in its lowest known form it would be 3.75 eV in r²SCAN+rVV10, by a run with a doubt. Its own record lists a doubt.", "r²SCAN+rVV10": 6.91, "RPBE": 3.89, "rev-vdW-DF2": 5.79}, {"member": "20.8 per nm², or 2 for each (1×1) cell of the unreconstructed face", "note": "Bonds cut: 1 Ta–N and 3 Ta–F. It had 5 of its 5 ligands already. With the rest in its lowest known form it would be 3.17 eV in r²SCAN+rVV10, by a run with a doubt. Its own record lists a doubt.", "r²SCAN+rVV10": 3.65, "RPBE": 1.42, "rev-vdW-DF2": 2.91}], "agreement": {"margin": 0.03, "all methods": {"on_each_member's_sign": {"agree": 4, "disagree": 0}, "on_each_pair's_order": {"agree": 5, "disagree": 1}}, "RPBE against r²SCAN+rVV10": {"on_each_member's_sign": {"agree": 4, "disagree": 0}, "on_each_pair's_order": {"agree": 5, "disagree": 1}, "mean_difference": -2.52, "mean_absolute_difference_as_percent_of_the_mean_size": 53.2, "mean_absolute_difference_in_changes_between_members_as_percent_of_their_mean_size": 22.6}, "rev-vdW-DF2 against r²SCAN+rVV10": {"on_each_member's_sign": {"agree": 4, "disagree": 0}, "on_each_pair's_order": {"agree": 6, "disagree": 0}, "mean_difference": -0.702, "mean_absolute_difference_as_percent_of_the_mean_size": 14.8, "mean_absolute_difference_in_changes_between_members_as_percent_of_their_mean_size": 22.6}}}, {"quantity": "the energy to take off NF₃(g), in eV", "methods_and_checks": ["r²SCAN+rVV10. Each value is one local removal from the lowest structure that a search found, with ligands from within 5 Å. What stays behind was only relaxed, so a value is an upper bound, and can jump by several eV between members with the atom that was within reach and how well its hole heals. All the methods share those structures, so their agreement doesn't make such a jump a trend in etching. None has been checked against a measurement. RPBE and rev-vdW-DF2 are single points on the r²SCAN+rVV10 structures and lattice, and of those only rev-vdW-DF2 has dispersion. The cell keeps the untreated lattice, so a modified layer can be strained. Energies have no zero-point, thermal or spin–orbit terms, and none is a barrier."], "members": [{"member": "7.8 per nm², or 3/4 for each (1×1) cell of the unreconstructed face", "note": "Bonds cut: 5 Ta–N and 3 Ta–F. It had none of its 3 ligands, and took 3 from other atoms. Its own record lists a doubt.", "r²SCAN+rVV10": 14.62, "RPBE": 12.3, "rev-vdW-DF2": 13.67}, {"member": "10.4 per nm², or 1 for each (1×1) cell of the unreconstructed face", "note": "Bonds cut: 5 Ta–N and 3 Ta–F. It had none of its 3 ligands, and took 3 from other atoms. Its own record lists a doubt.", "r²SCAN+rVV10": 14.26, "RPBE": 11.95, "rev-vdW-DF2": 13.4}, {"member": "15.6 per nm², or 3/2 for each (1×1) cell of the unreconstructed face", "note": "Bonds cut: 4 Ta–F and 5 Ta–N. It had none of its 3 ligands, and took 3 from other atoms. Its own record lists a doubt.", "r²SCAN+rVV10": 16.44, "RPBE": 13.77, "rev-vdW-DF2": 15.14}, {"member": "20.8 per nm², or 2 for each (1×1) cell of the unreconstructed face", "note": "Bonds cut: 5 Ta–N and 3 Ta–F. It had none of its 3 ligands, and took 3 from other atoms. Its own record lists a doubt.", "r²SCAN+rVV10": 15.48, "RPBE": 13.1, "rev-vdW-DF2": 14.31}], "agreement": {"margin": 0.03, "all methods": {"on_each_member's_sign": {"agree": 4, "disagree": 0}, "on_each_pair's_order": {"agree": 6, "disagree": 0}}, "RPBE against r²SCAN+rVV10": {"on_each_member's_sign": {"agree": 4, "disagree": 0}, "on_each_pair's_order": {"agree": 6, "disagree": 0}, "mean_difference": -2.42, "mean_absolute_difference_as_percent_of_the_mean_size": 15.9, "mean_absolute_difference_in_changes_between_members_as_percent_of_their_mean_size": 15.4}, "rev-vdW-DF2 against r²SCAN+rVV10": {"on_each_member's_sign": {"agree": 4, "disagree": 0}, "on_each_pair's_order": {"agree": 6, "disagree": 0}, "mean_difference": -1.07, "mean_absolute_difference_as_percent_of_the_mean_size": 7.0, "mean_absolute_difference_in_changes_between_members_as_percent_of_their_mean_size": 20.8}}}]}